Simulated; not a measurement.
{"material": "F-43m BeTe(111)B on Pmn2₁ Cu₂HgSiSe₄(010)", "family": "junctions of semiconductors and insulators", "design": {"substrate": "Cu2HgSiSe4", "film": "BeTe", "fit": 1}, "method": "One abrupt interface between two stoichiometric slabs in vacuum, at 0 K, with the film strained to the substrate. Indices are on the axes of each space group's standard setting. Each crystal was relaxed beforehand in r²SCAN+rVV10 in VASP. The learned potential PET-MAD ranked its faces and endings, and with D3 chose the arrangement, and but for magnetic metals and some other magnets set the film's thinning and inner displacements and each slab's far face, which DFT holds as they are. r²SCAN+rVV10 in our DFT code (PAW, 480 eV, dipole correction) relaxed up to 6 Å on each side of the interface, and the same atoms of each slab alone, for up to three pairs of endings. The values are those of the pair with the highest work of separation less the cost of its two cuts, which is the potential's less what the bare slabs gain in DFT. Band edges are those of the unstrained bulk crystals in HSE06, plus any spin–orbit shift from r²SCAN in VASP, lined up by the atoms' potentials in each slab's middle, and followed to the interface along any field there.", "check_against_measurements": {"summary": "The valence offsets were compared with published measurements on 103 pairs, whatever face was measured, and the conduction offsets on 40, many of them derived from measured gaps. They were 0.91 and 0.93 eV off (root mean square). Half of the valence offsets were within 0.38 eV, but 19 missed by over 1 eV, and the worst by 3.9 eV. Sorted afterwards, those with a face that is said to be made neutral by a partly filled plane, or with a warning of a field, did no better than predicting no change, and those with a gap of over 6 eV were about 1.2 eV off. The work and the dipole are unchecked. About a fifth of the library was added after this comparison: most of its magnets, ordered alloys and semimetals, every crystal of over 24 atoms, and those with Pr, Nd or a noble gas.", "properties": {"valence offset": {"bar": "missed, with a mean error in a change of 0.92 eV, against a bar of 0.35 and 1.76 for predicting no change", "least_change_taken_as_resolved": "0.95 eV"}, "conduction offset": {"bar": "missed, with a mean error in a change of 0.70 eV, against a bar of 0.35 and 1.42 for predicting no change", "least_change_taken_as_resolved": "0.95 eV"}}}, "known_limit": "Our DFT code often warns that a k-mesh, which is shifted off Γ, lacks the crystal's symmetry. For 107 bulk crystals with that warning, the HSE06 gaps were within 0.1 eV of VASP's. Its effect on the slabs is untested.", "warnings": ["Spin–orbit coupling may close or invert Cu₂HgSiSe₄'s gap, which these edges don't allow for, so they may be out by a few tenths of an eV.", "Nothing tests how far the two crystals would react in time, or whether this interface could be grown. Other faces, endings or oxygen contents can give very different values."], "caution": "Some of these results are doubtful; see the notes after them.", "substrate": {"formula": "Cu2HgSiSe4", "space_group": "Pmn2_1", "lattice_lengths_A": [8.003, 6.772, 6.574], "face": "(010)", "cells_in_the_ending": 1, "outer_planes_before_relaxing": "Cu₂Se₂, SiSe at 1.0 Å, HgSe at 1.3 Å", "on_the_relaxed_bare_face": "each element's outermost atom lies at a depth of 0.0 Å for Se, 0.9 Å for Cu, 1.2 Å for Si and 1.3 Å for Hg", "hse06_gap_eV": 1.04, "r2scan_rvv10_gap_without_spin_orbit_coupling_eV": 0.31, "spin_orbit_coupling_included": true, "bare_ionisation_energy_eV": 5.53, "bare_electron_affinity_eV": 4.49}, "film": {"formula": "BeTe", "space_group": "F-43m", "lattice_lengths_A": [5.645, 5.645, 5.645], "face": "(111)B", "cells_in_the_ending": 4, "outer_planes_before_relaxing": "Be, Te₄ at 2.4 Å", "on_the_relaxed_bare_face": "each element's outermost atom lies at a depth of 0.0 Å for Be and 0.6 Å for Te", "note": "The lattice lengths are the unstrained crystal's, and the bare levels the strained film's.", "hse06_gap_eV": 2.38, "r2scan_rvv10_gap_without_spin_orbit_coupling_eV": 2.3, "spin_orbit_coupling_included": true, "bare_ionisation_energy_eV": 4.99, "bare_electron_affinity_eV": 2.61}, "fit": "8 cells of BeTe(111)B on 2 of Cu₂HgSiSe₄(010), with [10-1] along [100], in 105.2 Å² and 240 atoms; the film is strained by +0.2% and −4.9% in the plane and +1.0% along its normal", "values": {"valence_offset_eV": 0.43, "conduction_offset_eV": 1.77, "work_of_separation_J_per_m2": 0.66, "shortest_distance_across_A": 2.15, "interface_dipole_eV": -0.11, "alignment": "staggered (type II), with the lower conduction edge in Cu₂HgSiSe₄ and the higher valence edge in BeTe"}, "standard_errors": {}, "definitions": {"valence_offset_eV": "The film's valence edge less the substrate's.", "conduction_offset_eV": "The film's conduction edge less the substrate's.", "work_of_separation_J_per_m2": "The energy to part the interface into two relaxed slabs, with the film still strained.", "shortest_distance_across_A": "The shortest distance between an atom of the substrate and one of the film.", "interface_dipole_eV": "How far joining raises the film's levels against the substrate's, from where a common vacuum level puts them."}, "search": ["the learned potential PET-MAD, with D3's dispersion, relaxed 32 placings of 2 pairs of endings, and has a work of separation of 0.71 J/m² for this one", "Cu₂HgSiSe₄ ends, before relaxing and in one cell of its face, in Cu₂Se₂, SiSe at 1.0 Å, HgSe at 1.3 Å", "BeTe(111)B is made neutral by a partly filled outer plane, and ends, before relaxing and in 4 cells of its face, in Be, Te₄ at 2.4 Å"], "other_endings": ["in the same DFT with BeTe ending in Te₃, Be₄ at 0.8 Å, which ranks 0.69 J/m² behind: valence offset −0.71 eV, conduction offset +0.64 eV, dipole −0.38 eV and work of separation 0.23 J/m², with a bare ionisation energy of 5.86 eV for BeTe and Te–Cu nearest across (its joined cell's furthest atom, of Be, moved 0.59 Å; less sure, for a field in a slab, next to no gap in the joined cell and states deep in a bare slab's gap)"], "bonding": "shortest distance across 2.15 Å (Be–Se, the film's atom first); contacts within 1.17 times their covalent radii and 0.7 Å of both atoms' shortest: Be–Se 1.9 per nm² at 2.15 Å, Be–Cu 1.9 per nm² at 2.48 Å, Te–Cu 3.8 per nm² at 2.60–2.62 Å", "structure": {"cell_A": [[0.0, 8.003, 0.0], [-13.148, 0.0, 0.0], [0.0, 0.0, 61.44]], "symbols": "Se Se Cu Cu Se Si Hg Se Se Hg Si Se Cu Cu Se Se Se Se Cu Cu Se Si Hg Se Se Hg Si Se Cu Cu Se Se Se Se Cu Cu Se Si Hg Se Se Hg Si Se Cu Cu Se Se Se Se Cu Cu Se Si Hg Se Se Hg Si Se Cu Cu Se Se Se Se Cu Cu Se Si Hg Se Se Hg Si Se Cu Cu Se Se Se Se Cu Cu Se Si Hg Se Se Hg Si Se Cu Cu Se Se Se Se Cu Cu Se Si Hg Se Se Hg Si Se Cu Cu Se Se Se Se Cu Cu Se Si Hg Se Se Hg Si Se Cu Cu Se Se Be Be Be Te Te Te Te Be Be Be Be Te Te Te Te Be Be Be Be Te Te Te Te Be Be Be Be Te Te Te Te Be Be Be Be Te Te Te Te Be Be Be Be Te Te Te Te Be Be Be Be Te Te Te Te Be Be Be Be Te Te Te Te Be Be Be Be Te Te Te Te Be Be Be Be Te Te Te Te Be Be Be Be Te Te Te Te Be Be Be Be Te Te Te Te Be Be Be Be Te Te Te Te Be Be Be Be Te Te Te Te Be", "substrate_atoms": 128, "positions_from_the_learned_potential_A": [[-5.67, 2.2, 6.91], [-5.67, 5.8, 6.92], [-3.51, 2.07, 7.79], [-3.51, 5.92, 7.78], [-2.19, 4.0, 7.64], [-6.49, 4.0, 8.05], [-13.02, 0.01, 8.21], [-2.58, 8.0, 8.35], [-5.96, 4.0, 10.3], [-3.28, 4.0, 10.18], [-3.24, 8.0, 10.54], [-5.53, 8.0, 10.73], [-6.57, 2.01, 11.48], [-6.57, 5.99, 11.48], [-2.38, 1.81, 11.61], [-2.38, 6.19, 11.61], [-5.67, 2.19, 13.73], [-5.67, 5.82, 13.73], [-3.28, 1.99, 13.86], [-3.28, 6.01, 13.86], [-2.24, 4.0, 14.63], [-6.52, 4.0, 14.84], [-0.01, 0.0, 15.03], [-2.67, 0.0, 15.04], [-5.95, 4.0, 17.07], [-3.3, 4.0, 17.08], [-3.23, 0.0, 17.27], [-5.53, 0.0, 17.48], [-6.57, 2.01, 18.25], [-6.57, 5.99, 18.25], [-2.38, 1.81, 18.38], [-2.38, 6.19, 18.38], [-5.67, 2.19, 20.5], [-5.67, 5.82, 20.5], [-3.28, 1.99, 20.63], [-3.28, 6.01, 20.63], [-2.24, 4.0, 21.4], [-6.52, 4.0, 21.62], [-0.01, 0.0, 21.8], [-2.67, 0.0, 21.81], [-5.95, 4.0, 23.84], [-3.3, 4.0, 23.85], [-3.23, 0.0, 24.04], [-5.53, 0.0, 24.25], [-6.57, 2.01, 25.02], [-6.57, 5.99, 25.02], [-2.38, 1.81, 25.16], [-2.38, 6.19, 25.16], [-5.67, 2.19, 27.27], [-5.67, 5.82, 27.27], [-3.3, 2.05, 27.4], [-3.31, 6.09, 27.37], [-2.19, 4.07, 28.03], [-6.51, 4.0, 28.41], [-13.13, 0.01, 28.62], [-2.63, 0.05, 28.49], [-5.93, 4.04, 30.67], [-3.39, 3.56, 30.32], [-3.16, 0.04, 30.72], [-5.44, 0.06, 31.02], [-6.54, 2.0, 32.01], [-6.47, 6.08, 31.88], [-2.31, 1.79, 31.86], [-2.31, 6.03, 31.41], [-12.24, 2.2, 6.91], [-12.24, 5.8, 6.92], [-10.09, 2.07, 7.79], [-10.09, 5.92, 7.78], [-8.76, 4.0, 7.64], [-13.06, 4.0, 8.05], [-6.45, 0.01, 8.21], [-9.16, 8.0, 8.35], [-12.53, 4.0, 10.3], [-9.86, 4.0, 10.18], [-9.82, 8.0, 10.54], [-12.1, 8.0, 10.73], [-13.14, 2.01, 11.48], [-13.14, 5.99, 11.48], [-8.95, 1.81, 11.61], [-8.95, 6.19, 11.61], [-12.24, 2.19, 13.73], [-12.24, 5.82, 13.73], [-9.85, 1.99, 13.86], [-9.85, 6.01, 13.86], [-8.81, 4.0, 14.63], [-13.1, 4.0, 14.84], [-6.58, 0.0, 15.03], [-9.24, 0.0, 15.04], [-12.53, 4.0, 17.07], [-9.87, 4.0, 17.08], [-9.81, 0.0, 17.27], [-12.1, 0.0, 17.48], [-13.14, 2.01, 18.25], [-13.14, 5.99, 18.25], [-8.95, 1.81, 18.38], [-8.95, 6.19, 18.38], [-12.24, 2.19, 20.5], [-12.24, 5.82, 20.5], [-9.85, 1.99, 20.63], [-9.85, 6.01, 20.63], [-8.81, 4.0, 21.4], [-13.1, 4.0, 21.62], [-6.58, 0.0, 21.8], [-9.24, 0.0, 21.81], [-12.53, 4.0, 23.84], [-9.87, 4.0, 23.85], [-9.81, 0.0, 24.04], [-12.1, 0.0, 24.25], [-13.14, 2.01, 25.02], [-13.14, 5.99, 25.02], [-8.95, 1.81, 25.16], [-8.95, 6.19, 25.16], [-12.24, 2.19, 27.27], [-12.24, 5.82, 27.27], [-9.88, 1.92, 27.37], [-9.88, 5.95, 27.4], [-8.77, 3.93, 28.03], [-13.08, 4.0, 28.41], [-6.56, 7.99, 28.62], [-9.21, 7.95, 28.49], [-12.5, 3.98, 30.67], [-9.95, 4.45, 30.32], [-9.73, 7.97, 30.72], [-12.01, 7.95, 31.02], [-13.05, 1.93, 31.88], [-13.11, 6.01, 32.01], [-8.89, 1.98, 31.41], [-8.88, 6.22, 31.86], [-5.14, 0.1, 54.53], [-2.05, 2.0, 54.52], [-5.14, 3.9, 54.52], [-2.88, 4.14, 54.48], [-13.0, 6.0, 54.46], [-2.88, 7.87, 54.48], [-12.84, 2.0, 54.4], [-12.8, 6.0, 52.02], [-2.94, 4.0, 52.02], [-12.81, 2.0, 51.91], [-2.94, 0.0, 52.02], [-3.99, 6.0, 51.12], [-0.72, 7.99, 51.12], [-4.0, 2.0, 51.14], [-0.72, 4.01, 51.12], [-0.68, 8.0, 48.7], [-3.97, 6.0, 48.7], [-0.68, 4.0, 48.7], [-3.97, 2.0, 48.7], [-5.03, 8.0, 47.85], [-1.74, 2.0, 47.85], [-5.03, 4.0, 47.85], [-1.74, 6.0, 47.85], [-1.78, 2.0, 45.41], [-5.06, 8.0, 45.41], [-1.78, 6.0, 45.41], [-5.06, 4.0, 45.41], [-12.7, 6.0, 44.56], [-2.84, 4.0, 44.56], [-12.7, 2.0, 44.56], [-2.84, 8.0, 44.56], [-2.87, 4.0, 42.12], [-12.73, 6.0, 42.12], [-2.87, 8.0, 42.12], [-12.73, 2.0, 42.12], [-0.65, 8.0, 41.27], [-3.93, 6.0, 41.27], [-0.65, 4.0, 41.27], [-3.93, 2.0, 41.27], [-3.97, 6.0, 38.82], [-0.68, 8.0, 38.82], [-3.97, 2.0, 38.82], [-0.68, 4.0, 38.82], [-1.73, 2.0, 37.97], [-5.04, 8.0, 37.94], [-1.72, 5.99, 38.11], [-5.03, 4.0, 37.94], [-5.05, 7.93, 35.45], [-1.61, 2.01, 35.52], [-5.02, 4.07, 35.46], [-1.68, 5.97, 35.77], [-2.74, 4.04, 34.72], [-12.64, 5.99, 34.57], [-2.74, 7.95, 34.83], [-12.63, 2.02, 34.48], [-1.91, 6.07, 33.52], [-11.71, 4.1, 54.53], [-8.62, 6.0, 54.52], [-11.71, 7.9, 54.52], [-9.45, 0.13, 54.48], [-6.43, 2.0, 54.46], [-9.45, 3.87, 54.48], [-6.27, 6.0, 54.4], [-6.23, 2.0, 52.02], [-9.52, 8.0, 52.02], [-6.23, 6.0, 51.91], [-9.52, 4.0, 52.02], [-10.56, 2.0, 51.12], [-7.29, 3.99, 51.12], [-10.57, 6.0, 51.14], [-7.29, 0.01, 51.12], [-7.26, 4.0, 48.7], [-10.54, 2.0, 48.7], [-7.26, 8.0, 48.7], [-10.54, 6.0, 48.7], [-11.6, 4.0, 47.85], [-8.32, 6.0, 47.85], [-11.6, 8.0, 47.85], [-8.32, 2.0, 47.85], [-8.35, 6.0, 45.41], [-11.64, 4.0, 45.41], [-8.35, 2.0, 45.41], [-11.64, 8.0, 45.41], [-6.12, 2.0, 44.56], [-9.41, 8.0, 44.56], [-6.12, 6.0, 44.56], [-9.41, 4.0, 44.56], [-9.45, 8.0, 42.12], [-6.16, 2.0, 42.12], [-9.45, 4.0, 42.12], [-6.16, 6.0, 42.12], [-7.22, 4.0, 41.27], [-10.51, 2.0, 41.27], [-7.22, 8.0, 41.27], [-10.51, 6.0, 41.27], [-10.54, 2.0, 38.82], [-7.26, 4.0, 38.82], [-10.54, 6.0, 38.82], [-7.26, 8.0, 38.82], [-8.3, 6.0, 37.97], [-11.6, 4.0, 37.94], [-8.29, 2.01, 38.11], [-11.61, 8.0, 37.94], [-11.6, 3.93, 35.46], [-8.18, 5.99, 35.52], [-11.63, 0.07, 35.45], [-8.26, 2.03, 35.77], [-9.32, 0.06, 34.83], [-6.07, 2.01, 34.57], [-9.32, 3.96, 34.71], [-6.05, 5.99, 34.48], [-8.49, 1.93, 33.51]], "relaxed_positions_A": [[-5.67, 2.2, 6.91], [-5.67, 5.8, 6.92], [-3.51, 2.07, 7.79], [-3.51, 5.92, 7.78], [-2.19, 4.0, 7.64], [-6.49, 4.0, 8.05], [-13.02, 0.01, 8.21], [-2.58, 8.0, 8.35], [-5.96, 4.0, 10.3], [-3.28, 4.0, 10.18], [-3.24, 8.0, 10.54], [-5.53, 8.0, 10.73], [-6.57, 2.01, 11.48], [-6.57, 5.99, 11.48], [-2.38, 1.81, 11.61], [-2.38, 6.19, 11.61], [-5.67, 2.19, 13.73], [-5.67, 5.82, 13.73], [-3.28, 1.99, 13.86], [-3.28, 6.01, 13.86], [-2.24, 4.0, 14.63], [-6.52, 4.0, 14.84], [-0.01, 0.0, 15.03], [-2.67, 0.0, 15.04], [-5.95, 4.0, 17.07], [-3.3, 4.0, 17.08], [-3.23, 0.0, 17.27], [-5.53, 0.0, 17.48], [-6.57, 2.01, 18.25], [-6.57, 5.99, 18.25], [-2.38, 1.81, 18.38], [-2.38, 6.19, 18.38], [-5.67, 2.19, 20.5], [-5.67, 5.82, 20.5], [-3.28, 1.99, 20.63], [-3.28, 6.01, 20.63], [-2.24, 4.0, 21.4], [-6.52, 4.0, 21.62], [-0.01, 0.0, 21.8], [-2.67, 0.0, 21.81], [-5.95, 4.0, 23.84], [-3.3, 4.0, 23.85], [-3.23, 0.0, 24.04], [-5.53, 0.0, 24.25], [-6.57, 2.01, 25.02], [-6.57, 5.99, 25.02], [-2.38, 1.81, 25.16], [-2.38, 6.19, 25.16], [-5.67, 2.19, 27.27], [-5.67, 5.82, 27.27], [-3.3, 2.05, 27.39], [-3.3, 6.08, 27.38], [-2.2, 4.07, 28.03], [-6.5, 4.0, 28.42], [-13.11, 0.01, 28.62], [-2.62, 0.06, 28.48], [-5.92, 4.03, 30.69], [-3.38, 3.55, 30.32], [-3.15, 0.05, 30.71], [-5.44, 0.05, 31.03], [-6.53, 1.99, 32.02], [-6.46, 6.07, 31.9], [-2.29, 1.78, 31.86], [-2.3, 6.03, 31.4], [-12.24, 2.2, 6.91], [-12.24, 5.8, 6.92], [-10.09, 2.07, 7.79], [-10.09, 5.92, 7.78], [-8.76, 4.0, 7.64], [-13.06, 4.0, 8.05], [-6.45, 0.01, 8.21], [-9.16, 8.0, 8.35], [-12.53, 4.0, 10.3], [-9.86, 4.0, 10.18], [-9.82, 8.0, 10.54], [-12.1, 8.0, 10.73], [-13.14, 2.01, 11.48], [-13.14, 5.99, 11.48], [-8.95, 1.81, 11.61], [-8.95, 6.19, 11.61], [-12.24, 2.19, 13.73], [-12.24, 5.82, 13.73], [-9.85, 1.99, 13.86], [-9.85, 6.01, 13.86], [-8.81, 4.0, 14.63], [-13.1, 4.0, 14.84], [-6.58, 0.0, 15.03], [-9.24, 0.0, 15.04], [-12.53, 4.0, 17.07], [-9.87, 4.0, 17.08], [-9.81, 0.0, 17.27], [-12.1, 0.0, 17.48], [-13.14, 2.01, 18.25], [-13.14, 5.99, 18.25], [-8.95, 1.81, 18.38], [-8.95, 6.19, 18.38], [-12.24, 2.19, 20.5], [-12.24, 5.82, 20.5], [-9.85, 1.99, 20.63], [-9.85, 6.01, 20.63], [-8.81, 4.0, 21.4], [-13.1, 4.0, 21.62], [-6.58, 0.0, 21.8], [-9.24, 0.0, 21.81], [-12.53, 4.0, 23.84], [-9.87, 4.0, 23.85], [-9.81, 0.0, 24.04], [-12.1, 0.0, 24.25], [-13.14, 2.01, 25.02], [-13.14, 5.99, 25.02], [-8.95, 1.81, 25.16], [-8.95, 6.19, 25.16], [-12.24, 2.19, 27.27], [-12.24, 5.82, 27.27], [-9.88, 1.92, 27.38], [-9.87, 5.95, 27.39], [-8.77, 3.93, 28.03], [-13.07, 4.0, 28.42], [-6.54, 8.0, 28.62], [-9.19, 7.94, 28.48], [-12.5, 3.97, 30.69], [-9.95, 4.46, 30.32], [-9.72, 7.96, 30.71], [-12.02, 7.95, 31.03], [-13.03, 1.94, 31.9], [-13.1, 6.01, 32.02], [-8.88, 1.97, 31.4], [-8.86, 6.22, 31.86], [-5.13, 0.11, 54.55], [-2.04, 2.0, 54.55], [-5.13, 3.9, 54.55], [-2.87, 4.14, 54.5], [-13.0, 6.0, 54.48], [-2.87, 7.87, 54.5], [-12.83, 2.0, 54.42], [-12.8, 6.01, 52.04], [-2.94, 4.0, 52.04], [-12.8, 2.0, 51.93], [-2.94, 0.0, 52.04], [-3.98, 6.0, 51.14], [-0.71, 7.99, 51.14], [-3.99, 2.0, 51.16], [-0.71, 4.01, 51.14], [-0.68, 8.0, 48.72], [-3.96, 6.0, 48.72], [-0.68, 4.0, 48.72], [-3.96, 2.0, 48.72], [-5.02, 8.0, 47.87], [-1.74, 2.0, 47.87], [-5.02, 4.0, 47.87], [-1.74, 6.0, 47.87], [-1.77, 2.0, 45.43], [-5.06, 8.0, 45.43], [-1.77, 6.0, 45.43], [-5.06, 4.0, 45.43], [-12.69, 6.0, 44.58], [-2.83, 4.0, 44.58], [-12.69, 2.0, 44.58], [-2.83, 8.0, 44.58], [-2.87, 4.0, 42.14], [-12.73, 6.0, 42.14], [-2.87, 8.0, 42.14], [-12.73, 2.0, 42.14], [-0.64, 8.0, 41.29], [-3.93, 6.0, 41.29], [-0.64, 4.0, 41.29], [-3.93, 2.0, 41.29], [-3.96, 6.0, 38.85], [-0.68, 8.0, 38.85], [-3.96, 2.0, 38.85], [-0.68, 4.0, 38.85], [-1.73, 2.0, 37.98], [-5.04, 8.0, 37.95], [-1.72, 5.99, 38.1], [-5.03, 4.0, 37.95], [-5.05, 7.93, 35.48], [-1.62, 2.02, 35.54], [-5.02, 4.07, 35.49], [-1.69, 5.97, 35.77], [-2.76, 4.03, 34.69], [-12.65, 5.99, 34.58], [-2.76, 7.96, 34.81], [-12.64, 2.02, 34.49], [-1.93, 6.07, 33.51], [-11.71, 4.11, 54.55], [-8.62, 6.01, 54.55], [-11.71, 7.9, 54.55], [-9.44, 0.14, 54.5], [-6.42, 2.0, 54.48], [-9.45, 3.87, 54.5], [-6.26, 6.0, 54.42], [-6.22, 2.0, 52.04], [-9.51, 8.0, 52.04], [-6.23, 6.01, 51.93], [-9.51, 4.0, 52.04], [-10.56, 2.0, 51.14], [-7.29, 3.99, 51.14], [-10.57, 6.0, 51.16], [-7.29, 0.01, 51.14], [-7.25, 4.0, 48.72], [-10.54, 2.0, 48.72], [-7.25, 8.0, 48.72], [-10.54, 6.0, 48.72], [-11.6, 4.0, 47.87], [-8.31, 6.0, 47.87], [-11.6, 8.0, 47.87], [-8.31, 2.0, 47.87], [-8.34, 6.0, 45.43], [-11.63, 4.0, 45.43], [-8.34, 2.0, 45.43], [-11.63, 8.0, 45.43], [-6.12, 2.0, 44.58], [-9.41, 8.0, 44.58], [-6.12, 6.0, 44.58], [-9.41, 4.0, 44.58], [-9.44, 8.0, 42.14], [-6.15, 2.0, 42.14], [-9.44, 4.0, 42.14], [-6.15, 6.0, 42.14], [-7.21, 4.0, 41.29], [-10.5, 2.0, 41.29], [-7.21, 8.0, 41.29], [-10.5, 6.0, 41.29], [-10.54, 2.0, 38.85], [-7.25, 4.0, 38.85], [-10.54, 6.0, 38.85], [-7.25, 8.0, 38.85], [-8.3, 6.0, 37.98], [-11.6, 4.0, 37.95], [-8.29, 2.01, 38.1], [-11.61, 8.0, 37.95], [-11.6, 3.93, 35.49], [-8.19, 5.98, 35.54], [-11.63, 0.08, 35.48], [-8.26, 2.03, 35.77], [-9.33, 0.05, 34.81], [-6.07, 2.01, 34.58], [-9.34, 3.97, 34.69], [-6.06, 5.99, 34.49], [-8.51, 1.93, 33.51]], "largest_force_eV_per_A": 0.016}, "notes_on_the_results": {"warnings": ["The slab of BeTe carries a field, by which its levels are put 0.14 eV lower at the interface than in its middle. The values are less sure for that.", "BeTe's bare levels, and so the dipole, are those of its partly filled plane, and may be far from a real surface's. So may the line-up, where the crystals hardly bond.", "The joined cell has rearranged, moving an atom of Be in BeTe by 2.6 Å, and another search could end elsewhere.", "Alone, the slab of BeTe has rearranged, moving an atom of Be by 2.8 Å, much as in the joined cell. Its bare levels are that slab's, and the work is measured against it."]}, "run_times": ["structure search with the learned potential PET-MAD and D3 (240 atoms): 557 s on 16 vCPUs (AMD EPYC).", "r²SCAN+rVV10 potentials and edges of a bulk crystal in our DFT code, 2 runs (2 to 16 atoms): 4 to 11 s each on 16 vCPUs (AMD EPYC).", "HSE06 band edges of a bulk crystal in our DFT code, 2 runs (2 to 16 atoms): 6 to 12 s each on 16 vCPUs (AMD EPYC, Intel Xeon).", "r²SCAN+rVV10 relaxation of a slab in our DFT code, 5 runs (112 to 240 atoms): 138 to 762 s each on 16 vCPUs (AMD EPYC).", "r²SCAN+rVV10 single point of a slab in our DFT code, 5 runs (112 to 240 atoms): 66 to 610 s each on 16 vCPUs (AMD EPYC)."]}